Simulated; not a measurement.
{"title": "A molecule breaks one of a surface atom's bonds (the etchant: Br₂; the proton's relay: none; the surface: Ge(111), with one Cl on each top Ge atom; the site: 1; the bond: to *Ge (a back bond); the atom's end groups: Cl₃; the atom's bonds to the solid: 1; the earlier steps: 2 × Cl₂)", "sort": "a molecule breaks one of a surface atom's bonds", "series": [{"series": "A molecule breaks one of a surface atom's bonds (the proton's relay: none; the surface: Ge(111), with one Cl on each top Ge atom; the site: 1; the bond: to *Ge (a back bond); the atom's end groups: Cl₃; the atom's bonds to the solid: 1; the earlier steps: 2 × Cl₂)", "what_changes": "the etchant", "here": "Br₂"}, {"series": "A molecule breaks one of a surface atom's bonds (the etchant: Br₂; the proton's relay: none; the atom's end groups: Cl₃; the atom's bonds to the solid: 1; the earlier steps: 2 × Cl₂; the kind of bond: one to the solid)", "what_changes": "the surface and its site", "here": "Ge(111), with one Cl on each top Ge atom; site 1; (*Ge)GeCl₃; bond to *Ge (a back bond)"}, {"series": "A molecule breaks one of a surface atom's bonds (the etchant: Br₂; the proton's relay: none; the surface: Ge(111), with one Cl on each top Ge atom; the site: 1; the atom's end groups at first: Cl; the kind of bond: one to the solid; the earlier steps' gas: Cl₂)", "what_changes": "the number of earlier steps on that atom", "here": "2, (*Ge)GeCl₃, bond to *Ge (a back bond)"}], "method": "The structures were to be converged with r²SCAN+rVV10 on a slab, in VASP 6.6.1, after any search for them with a learned potential.", "no_result": "The step wasn't searched, since the product of the earlier step (*Ge)₃GeCl + Cl₂(g) → (*Ge)₂GeCl₂ + *GeCl rearranged as it relaxed. ", "run_times": ["search for the lowest product with the learned potential PET-MAD and D3(BJ), 2 runs (74 atoms): 146 to 194 s each on 16 vCPUs (Intel Xeon).", "r²SCAN+rVV10 relaxation in VASP, with the learned potential PET-MAD choosing the steps, 3 runs (72 to 74 atoms): 608 to 1,222 s each on 16 vCPUs (AMD EPYC, Intel Xeon).", "r²SCAN+rVV10 single point in VASP, after a rough start in RPBE, 3 runs (72 to 74 atoms): 305 to 633 s each on 32 vCPUs (AMD EPYC).", "r²SCAN+rVV10 relaxation of a molecule in VASP, with the learned potential PET-MAD choosing the steps (2 atoms): 92 s on 8 vCPUs (AMD EPYC).", "r²SCAN+rVV10 single point of a molecule in VASP, after a rough start in RPBE (2 atoms): 130 s on 8 vCPUs (AMD EPYC)."]}